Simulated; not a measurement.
{"material": "Pm-3m LaZn(110) on Fd-3m Si(110)", "family": "metals on semiconductors and insulators", "design": {"substrate": "Si", "film": "LaZn", "fit": 1}, "method": "One abrupt interface between two stoichiometric slabs in vacuum, at 0 K, with the film strained to the substrate. Indices are on the axes of each space group's standard setting. Each crystal was relaxed beforehand in r²SCAN+rVV10 in VASP. The learned potential PET-MAD ranked its faces and endings, and with D3 chose the arrangement, and but for magnetic metals and some other magnets set the film's thinning and inner displacements and each slab's far face, which DFT holds as they are. r²SCAN+rVV10 in our DFT code (PAW, 480 eV, dipole correction) relaxed up to 6 Å on each side of the interface, and the same atoms of each slab alone, for up to three pairs of endings. The values are those of the pair with the highest work of separation less the cost of its two cuts, which is the potential's less what the bare slabs gain in DFT. Band edges are those of the unstrained bulk crystals in HSE06, plus any spin–orbit shift from r²SCAN in VASP, lined up by the atoms' potentials in each slab's middle, and followed to the interface along any field there.", "check_against_measurements": {"summary": "The barriers were compared with published measurements on 249 pairs, whatever face was measured and with a pair's two barriers related by its measured gap, and were 0.45 eV off for electrons and 0.53 for holes (root mean square), with the largest misses on wide gaps. Their differences between two substrates under one metal beat predicting none, though for electrons only narrowly without the gaps of over 5 eV, but those between two metals on one substrate didn't: they were 0.44 eV off against 0.38, though 70% of those measured at 0.2 eV or more had the right sign. The works were compared with those of 62 pairs, mostly from liquid drops on ceramics or glass and then raised by 28% (the median by which the solid metals' calculated surface energies exceed their liquids' measured surface tensions), and were 0.76 J/m² too high on average, most of all on nitrides, SiC and diamond, and their differences were worse than predicting none (1.04 against 0.54 J/m²). The dipole is unchecked. Where two metals' barriers were calculated to differ by 0.65 eV or more, the measured difference was typically a third of that, so a ranking of metals is the calculation's, and may not hold in real contacts. The 25 electron barriers that were calculated at 0.6 eV or less, with 1.5 eV or more for holes, were 0.5 eV too low on average. About a fifth of the library was added after this comparison: most of its magnets, ordered alloys and semimetals, every crystal of over 24 atoms, and those with Pr, Nd or a noble gas. Eleven electron barriers with those metals, seven of them Cr's, were then 0.77 eV off, or 0.43 without Cr on BN, which was 2.2 eV too low. Three more were stopped unfinished.", "properties": {"electron barrier": {"bar": "missed, with an error in a change of substrate of 0.63 eV, against a bar of 0.40 and 1.31 for predicting no change", "least_change_taken_as_resolved": "0.65 eV"}, "hole barrier": {"bar": "missed, with an error in a change of substrate of 0.80 eV, against a bar of 0.40 and 1.71 for predicting no change", "least_change_taken_as_resolved": "0.8 eV"}}, "failed": {"a barrier's change between two metals on one substrate": "an error of 0.44 eV, against a bar of 0.40 and 0.38 for predicting no change", "work of separation": "an error in a change of 1.04 J/m², against a bar of 0.45 and 0.54 for predicting no change"}}, "known_limit": "Against measurements of liquid metals on crystals with a gap, this method's works of separation did worse than predicting no change. They are those of ideal, clean faces, and can be many times the measured ones, above all on diamond, SiC and nitrides. Our DFT code often warns that a k-mesh, which is shifted off Γ, lacks the crystal's symmetry. For 107 bulk crystals with that warning, the HSE06 gaps were within 0.1 eV of VASP's. Its effect on the slabs is untested.", "warnings": ["Nothing tests how far the two crystals would react in time, or whether this interface could be grown. Other faces, endings or oxygen contents can give very different values."], "caution": "Some of these results are doubtful; see the notes after them.", "substrate": {"formula": "Si", "space_group": "Fd-3m", "lattice_lengths_A": [5.431, 5.431, 5.431], "face": "(110)", "cells_in_the_ending": 1, "outer_planes_before_relaxing": "Si₂, Si₂ at 1.9 Å", "hse06_gap_eV": 1.12, "r2scan_rvv10_gap_without_spin_orbit_coupling_eV": 0.72, "spin_orbit_coupling_included": false, "bare_ionisation_energy_eV": 5.53, "bare_electron_affinity_eV": 4.41}, "film": {"formula": "LaZn", "space_group": "Pm-3m", "lattice_lengths_A": [3.736, 3.736, 3.736], "face": "(110)", "cells_in_the_ending": 1, "outer_planes_before_relaxing": "LaZn, LaZn at 2.6 Å", "on_the_relaxed_bare_face": "each element's outermost atom lies at a depth of 0.0 Å for Zn and 0.0 Å for La", "note": "The lattice lengths are the unstrained crystal's, and the bare levels the strained film's.", "bare_work_function_eV": 3.21}, "fit": "1 cell of LaZn(110) on 1 of Si(110), with [001] along [1-10], in 20.9 Å² and 36 atoms; the film is strained by +2.8% and +2.8% in the plane and −2.5% along its normal", "values": {"electron_barrier_eV": 0.44, "hole_barrier_eV": 0.67, "work_of_separation_J_per_m2": 2.83, "shortest_distance_across_A": 2.58, "interface_dipole_eV": -1.65}, "standard_errors": {}, "definitions": {"electron_barrier_eV": "The substrate's conduction edge less the Fermi level.", "hole_barrier_eV": "The Fermi level less the substrate's valence edge.", "work_of_separation_J_per_m2": "The energy to part the interface into two relaxed slabs, with the film still strained.", "shortest_distance_across_A": "The shortest distance between an atom of the substrate and one of the film.", "interface_dipole_eV": "How far joining raises the film's levels against the substrate's, from where a common vacuum level puts them."}, "search": ["the learned potential PET-MAD, with D3's dispersion, relaxed 32 placings, and has a work of separation of 2.83 J/m² for this one", "Si ends, before relaxing and in one cell of its face, in Si₂, Si₂ at 1.9 Å", "LaZn ends, before relaxing and in one cell of its face, in LaZn, LaZn at 2.6 Å", "the far face of Si, away from the interface, is capped with hydrogen, which the count of atoms includes"], "other_endings": [], "bonding": "shortest distance across 2.58 Å (Zn–Si, the film's atom first); contacts within 1.17 times their covalent radii and 0.7 Å of both atoms' shortest: Zn–Si 4.8 per nm² at 2.58 Å, La–Si 19.2 per nm² at 3.07–3.33 Å", "structure": {"cell_A": [[3.84, 0.0, 0.0], [0.0, 5.431, 0.0], [0.0, 0.0, 48.0]], "symbols": "Si Si Si Si Si Si Si Si Si Si Si Si Si Si Si Si Si Si Si Si Si Si Si Si H H La Zn La Zn La Zn La Zn La Zn", "substrate_atoms": 26, "positions_from_the_learned_potential_A": [[0.01, 1.35, 8.03], [1.93, 0.02, 8.03], [1.93, 4.08, 9.93], [0.01, 2.72, 9.93], [0.0, 1.36, 11.84], [1.92, 0.0, 11.85], [1.92, 4.07, 13.76], [0.0, 2.72, 13.76], [0.0, 1.36, 15.68], [1.92, 0.0, 15.68], [1.92, 4.07, 17.6], [0.0, 2.72, 17.6], [0.0, 1.36, 19.52], [1.92, 0.0, 19.52], [1.92, 4.07, 21.44], [0.0, 2.72, 21.44], [0.0, 1.36, 23.36], [1.92, 0.0, 23.36], [1.92, 4.06, 25.26], [3.84, 2.71, 25.3], [3.83, 1.34, 27.23], [1.91, 5.43, 27.15], [1.91, 4.04, 29.0], [3.84, 2.63, 29.21], [0.01, 2.22, 6.82], [1.93, 4.58, 6.82], [3.83, 5.38, 41.18], [1.92, 2.66, 41.14], [0.0, 2.68, 38.64], [1.92, 5.39, 38.74], [3.84, 5.39, 36.12], [1.92, 2.68, 36.12], [3.83, 2.6, 33.66], [1.92, 5.26, 33.55], [3.83, 5.4, 30.95], [1.91, 2.62, 31.14]], "relaxed_positions_A": [[0.01, 1.35, 8.03], [1.93, 0.02, 8.03], [1.93, 4.08, 9.93], [0.01, 2.72, 9.93], [0.0, 1.36, 11.84], [1.92, 0.0, 11.85], [1.92, 4.07, 13.76], [0.0, 2.72, 13.76], [0.0, 1.36, 15.68], [1.92, 0.0, 15.68], [1.92, 4.07, 17.6], [0.0, 2.72, 17.6], [0.0, 1.36, 19.52], [1.92, 0.0, 19.52], [1.92, 4.07, 21.44], [0.0, 2.72, 21.44], [0.0, 1.36, 23.36], [1.92, 0.0, 23.36], [1.92, 4.07, 25.27], [3.84, 2.7, 25.31], [3.84, 1.35, 27.26], [1.92, 5.42, 27.2], [1.92, 4.05, 29.1], [3.84, 2.6, 29.28], [0.01, 2.22, 6.82], [1.93, 4.58, 6.82], [3.84, 5.29, 41.39], [1.92, 2.57, 41.35], [0.0, 2.59, 38.84], [1.92, 5.3, 38.95], [3.84, 5.3, 36.33], [1.92, 2.59, 36.33], [3.84, 2.54, 33.78], [1.92, 5.26, 33.76], [3.84, 5.4, 31.08], [1.92, 2.59, 31.22]], "largest_force_eV_per_A": 0.039}, "notes_on_the_results": {"warnings": ["Alone, the slab of Si has states deep in its gap, as a face that isn't fully reconstructed does. Its bare levels, the dipole and the work may therefore be far from a real surface's, and so may the line-up where the crystals hardly bond."]}, "run_times": ["structure search with the learned potential PET-MAD and D3 (36 atoms): 143 s on 16 vCPUs (AMD EPYC).", "r²SCAN+rVV10 potentials and edges of a bulk crystal in our DFT code (2 atoms): 5 s on 16 vCPUs (Intel Xeon).", "HSE06 band edges of a bulk crystal in our DFT code (2 atoms): 6 s on 16 vCPUs (Intel Xeon).", "r²SCAN+rVV10 relaxation of a slab in our DFT code, 3 runs (10 to 36 atoms): 33 to 51 s each on 16 vCPUs (AMD EPYC, Intel Xeon).", "r²SCAN+rVV10 single point of a slab in our DFT code, 3 runs (10 to 36 atoms): 9 to 51 s each on 16 vCPUs (AMD EPYC)."]}